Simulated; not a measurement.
{"formula": "Ba5Ta2O10", "space_group": "Cmc2_1", "property": "phonon spectrum", "method": {"name": "harmonic phonons by finite displacements in r²SCAN", "program": "Our DFT code for the forces and phonopy 4.13 for the interpolation, with our own scripts for the force constants and sums", "known_error": "In our tests of r²SCAN, 11 of 136 crystals with a measured structure had an imaginary mode, and in 7 crystals whose lowest mode was at 20i to 73i cm⁻¹, VASP's lay within 9 cm⁻¹ of it."}, "notes": ["The force constants are from frozen waves at 6 distinct wavevectors, on a superlattice that is at least 12 Å across.", "The LO–TO splitting is from Born charges and ε∞ found by perturbation theory in our DFT code with r²SCAN.", "The zone's boundary is listed only where a wave doubles the cell.", "The dispersion's lines are in the reciprocal axes of the conventional cell, and run from Γ up to the wave that doubles the primitive cell. A point with * is interpolated, which is least sure for the lowest branches, and can make a real mode imaginary. At ζ = 0 the longitudinal modes have their shift for that direction. Only the lowest and the highest modes are listed, and … stands for the rest.", "A negative frequency is an imaginary one.", "Wavevectors q are in the reciprocal axes of the conventional cell. After ≡ comes the shortest equivalent one.", "The values leave out spin–orbit coupling.", "The remaining notes are on the crystal's structure and ground state.", "In a wide-gap oxide of Ti, V, Nb, Ta, Mo or W, the gap in r²SCAN is typically 0 to 15% below the measured edge of absorption, by our tests."], "caution": "Some of these results are doubtful; see the notes after them.", "structure": {"cell": {"a": 6.058, "b": 10.594, "c": 18.192}, "sites": [["Ba", "4a", 0, -0.0014, 0], ["Ba", "4a", 0, 0.0067, 0.2686], ["Ba", "4a", 0, 0.3138, 0.1122], ["Ba", "4a", 0, 0.3256, 0.8854], ["Ba", "4a", 0, 0.3442, 0.6567], ["Ta", "4a", 0, 0.3328, 0.4637], ["Ta", "4a", 0, 0.3434, 0.3033], ["O", "4a", 0, 0.0718, 0.1334], ["O", "4a", 0, 0.1941, 0.3734], ["O", "4a", 0, 0.475, 0.5259], ["O", "4a", 0, 0.4863, 0.7651], ["O", "8b", 0.2198, 0.4078, 0.3882], ["O", "8b", 0.2299, 0.2368, 0.5094], ["O", "8b", 0.2389, 0.2851, 0.2451]], "relaxed_in": "r²SCAN", "starting_structure": "a guess, made by putting other elements into another crystal's structure, and relaxing or resizing it with learned potentials"}, "values": {"has_imaginary_modes": true, "most_imaginary_frequency_cm-1": -75, "most_imaginary_at": "q = (1, 0, 0) ≡ (0, 1, 0)", "highest_frequency_cm-1": 802, "optical_frequencies_at_gamma_cm-1": [-74, -69, -27, -18, 36, 38, 43, 49, 54, 63, 65, 66, 69, 73, 79, 80, 83, 85, 86, 91, 91, 95, 98, 102, 104, 106, 106, 108, 109, 109, 109, 114, 117, 118, 119, 122, 122, 123, 124, 129, 134, 135, 155, 157, 160, 172, 175, 175, 177, 187, 188, 189, 191, 227, 231, 243, 244, 275, 289, 289, 297, 298, 304, 305, 322, 324, 330, 330, 340, 342, 353, 354, 380, 384, 421, 426, 427, 430, 430, 460, 461, 461, 461, 525, 579, 580, 587, 603, 607, 607, 616, 622, 622, 637, 640, 766, 787, 799, 802], "frequencies_at_zone_boundary_cm-1": {"q = (1, 0, 0) ≡ (0, 1, 0)": [-75, -71, 49, 51, 52, 54, 55, 58, 59, 59, 60, 61, 67, 71, 72, 75, 76, 77, 78, 82, 83, 85, 86, 86, 95, 95, 96, 102, 103, 105, 107, 110, 110, 115, 118, 119, 124, 124, 132, 132, 140, 145, 147, 150, 154, 156, 181, 184, 185, 193, 198, 202, 210, 210, 212, 213, 231, 232, 245, 266, 276, 279, 286, 288, 290, 294, 297, 318, 335, 337, 338, 338, 348, 352, 356, 360, 398, 408, 423, 423, 442, 443, 457, 457, 469, 475, 526, 529, 549, 550, 608, 608, 622, 622, 670, 670, 702, 704, 757, 759, 783, 783], "q = (1, 0, 1/2) ≡ (0, 1, 1/2)": [-73, -73, 51, 51, 52, 52, 58, 58, 58, 58, 60, 60, 71, 71, 74, 74, 76, 76, 78, 78, 84, 84, 84, 84, 96, 96, 101, 101, 103, 103, 106, 106, 112, 112, 119, 119, 126, 126, 135, 135, 139, 139, 151, 151, 152, 152, 184, 184, 188, 188, 201, 201, 211, 211, 214, 214, 232, 232, 252, 252, 277, 277, 287, 287, 294, 294, 310, 310, 338, 338, 339, 339, 342, 342, 361, 361, 403, 403, 423, 423, 442, 442, 457, 457, 472, 472, 528, 528, 550, 550, 608, 608, 622, 622, 670, 670, 703, 703, 758, 758, 783, 783], "q = (0, 0, 1/2)": [-72, -72, -24, -24, 20, 20, 25, 25, 45, 45, 56, 56, 58, 58, 67, 67, 76, 76, 79, 79, 85, 85, 92, 92, 97, 97, 101, 101, 104, 104, 109, 109, 109, 109, 113, 113, 118, 118, 122, 122, 123, 123, 134, 134, 157, 157, 159, 159, 174, 174, 177, 177, 188, 188, 190, 190, 231, 231, 243, 243, 289, 289, 297, 297, 303, 303, 324, 324, 330, 330, 341, 341, 349, 349, 383, 383, 424, 424, 426, 426, 430, 430, 461, 461, 461, 461, 579, 579, 588, 588, 607, 607, 616, 616, 622, 622, 640, 640, 789, 789, 801, 801], "q = (1/2, 1/2, 0)": [-35, 5, 40, 45, 50, 51, 60, 62, 62, 64, 66, 69, 70, 72, 73, 74, 76, 77, 81, 81, 82, 85, 90, 92, 95, 97, 102, 103, 107, 109, 109, 114, 116, 117, 119, 119, 124, 128, 131, 134, 142, 145, 149, 151, 160, 164, 174, 178, 187, 191, 199, 200, 206, 208, 225, 225, 233, 234, 237, 253, 278, 282, 286, 290, 299, 306, 308, 316, 318, 332, 339, 344, 344, 351, 353, 359, 406, 412, 428, 429, 440, 441, 444, 446, 480, 485, 510, 513, 550, 552, 605, 605, 628, 628, 679, 687, 691, 699, 756, 756, 782, 783], "q = (1/2, 1/2, 1/2)": [-25, -25, 43, 43, 50, 50, 61, 61, 64, 64, 68, 68, 73, 73, 74, 74, 75, 75, 77, 77, 86, 86, 89, 89, 99, 99, 102, 102, 105, 105, 110, 110, 117, 117, 122, 122, 124, 124, 135, 135, 142, 142, 150, 150, 162, 162, 177, 177, 189, 189, 200, 200, 207, 207, 226, 226, 233, 233, 242, 242, 281, 281, 293, 293, 303, 303, 312, 312, 321, 321, 341, 341, 350, 350, 356, 356, 409, 409, 429, 429, 440, 440, 445, 445, 482, 482, 512, 512, 551, 551, 605, 605, 628, 628, 682, 682, 696, 696, 756, 756, 782, 782]}, "dispersion_cm-1": {"(ζ, 0, 0)": {"ζ = 0": [-74, -52, -27, 0, 0, 0, 33, 36, 38, 43, 49, 54, 64, 65, 66, 69, 73, "…", 705, 766, 787, 799, 802], "ζ = 1/2*": [-34, 9, 39, 43, 50, 51, 60, 63, 63, 64, 68, 69, 71, 72, 75, "…", 705, 756, 756, 781, 783], "ζ = 1": [-75, -71, 49, 51, 52, 54, 55, 58, 59, 59, 60, 61, 67, 71, 72, "…", 704, 757, 759, 783, 783]}, "(0, ζ, 0)": {"ζ = 0": [-74, -69, -27, -18, 0, 0, 0, 36, 38, 43, 49, 58, 63, 65, 67, 70, 73, "…", 705, 766, 787, 799, 802], "ζ = 1/2*": [-72, -70, 29, 32, 37, 46, 46, 48, 50, 58, 59, 63, 65, 66, 72, "…", 707, 762, 772, 791, 791], "ζ = 1": [-75, -71, 49, 51, 52, 54, 55, 58, 59, 59, 60, 61, 67, 71, 72, "…", 704, 757, 759, 783, 783]}, "(0, 0, ζ)": {"ζ = 0": [-74, -69, -27, -18, 0, 0, 0, 36, 38, 43, 49, 54, 63, 66, 67, 69, 73, "…", 640, 787, 791, 799, 802], "ζ = 1/4*": [-73, -70, -26, -21, 10, 15, 25, 30, 33, 49, 53, 53, 62, 62, 66, "…", 640, 788, 790, 800, 802], "ζ = 1/2": [-72, -72, -24, -24, 20, 20, 25, 25, 45, 45, 56, 56, 58, 58, 67, 67, 76, 76, 79, 79, 85, 85, 92, 92, 97, 97, 101, 101, 104, 104, "…", 616, 616, 622, 622, 640, 640, 789, 789, 801, 801]}}, "density_of_states": {"bin_width_cm-1": 50, "percent_of_modes": [4, 21, 16, 9, 7, 5, 8, 4, 6, 3, 2, 2, 4, 3, 1, 4, 0], "percent_imaginary": 2.0}, "mean_frequency_cm-1": null, "zero_point_energy_meV_per_atom": null, "vibrational_entropy_J_per_K_mol_atoms": null, "isochoric_heat_capacity_J_per_K_mol_atoms": null}, "ground_state": {"method": "r²SCAN", "program": "our DFT code", "energy_above_hull_meV_per_atom": 5, "magnetic_order": "none"}, "notes_on_the_results": {"notes": ["There are imaginary modes at 6 of the 6 wavevectors that were calculated. The lowest calculated mode is 75i cm⁻¹ at the zone-boundary point q = (1, 0, 0) ≡ (0, 1, 0). It has 64% of its kinetic energy on O and 34% on Ba, and moves the atoms mostly along a. O moves furthest. So the crystal would distort at 0 K, unless zero-point motion prevents it. Heat can make such a structure stable, which harmonic phonons can't show.", "The optical frequencies at Γ are without the shift of the longitudinal modes, which takes none above the highest.", "The sums over the modes don't count as values, since they need every mode to be real. With every imaginary mode, which is 2.0% of all, taken as a real one of the same size, the sums over the zone give a mean frequency of 266 cm⁻¹, a zero-point energy of 49.4 meV per atom, and at 298 K an entropy of 29.4 and a heat capacity of 20.9 J/(K·mol of atoms). The lowest gap in the spectrum runs from 266 to 275 cm⁻¹."]}, "run_times": {"this_property": ["Our DFT code, r²SCAN single point, 259 runs: from 22 s (34 atoms, 64 k-points) to 2.2 min (68 atoms, 32 k-points) on 16 vCPUs, summing to 4.8 h.", "Our DFT code, r²SCAN DFPT permittivity and Born charges with their ground state (34 atoms, 24 k-points, further k-points of its own for the field's response): 48 s on 16 vCPUs (AMD EPYC).", "phonopy, phonon spectrum and thermal properties from given force constants (34 atoms): 9 s on 4 vCPUs (AMD EPYC).", "phonopy, phonon density of states from given force constants (34 atoms): 3 s on 4 vCPUs (AMD EPYC).", "phonopy, phonon dispersion from given force constants (34 atoms): 2 s on 4 vCPUs (AMD EPYC).", "Together these used 77 vCPU-hours."]}}